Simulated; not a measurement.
{"formula": "Y3Rh9Sn3Ge2", "space_group": "P-62m", "property": "orbital make-up of the electronic states", "method": {"name": "r²SCAN, with Löwdin's projections of the states", "program": "our DFT code", "known_error": "In our tests on 61 crystals, our DFT code and VASP agreed within 0.05 eV on a centre and 1 point on a share nine times in ten, but another choice of orbitals often changes a share by 10 to 60% of itself, and typically moves a centre by 0.1 eV, or by 0.3 for an early metal's d and 0.7 for a metal's p."}, "notes": ["Our DFT code projects the states on free atoms' orbitals, made orthogonal by Löwdin's method, and our own script averages over energy, so counts and shares are approximate.", "A shell's centre is the mean energy of the middle 80% of its filled states, over all its element's atoms, and its marks are the means around their 10% and 90% points. Its count includes its share of the bonds, so a formally empty shell has one too.", "Energies are from the Fermi level, and states are counted down to −12 eV, or −17 for Y 4d, Sn 5s, Sn 5p, Ge 4s and Ge 4p. A shell may have gaps between its marks, so its centre is a mean and needn't be a level. Weight in a distant band can pull a mark far out, and the centre too.", "Densities of states are of both spins, and are converged to about 5%, except beside narrow peaks and in dips. Those at the Fermi level are averaged over about 0.1 eV, so beside a steep edge they take in its tail.", "The rest of the states lies in shells that aren't named, such as most elements' outer s, or in no orbital, as between the atoms. Most metals' empty p shells aren't projected on, so their neighbours' counts and shares take in part of that weight.", "The d shell of Y is wide enough to take in part of the neighbours' states, so its weight in the filled states and at the Fermi level can be too high.", "These states are calculated without spin–orbit coupling, which would split Sn 5p."], "structure": {"cell": {"a": 9.744, "c": 3.557}, "sites": [["Y", "3f", 0.3972, 0, 0], ["Rh", "3g", 0.163, 0, 0.5], ["Rh", "6k", 0.181, 0.7033, 0.5], ["Sn", "3f", 0.7611, 0, 0], ["Ge", "2c", "1/3", "2/3", 0]], "relaxed_in": "r²SCAN", "starting_structure": "a guess, made by putting other elements into another crystal's structure, and relaxing or resizing it with learned potentials"}, "values": {"filled_shells": {"Y 4d": {"electrons_per_atom": 2.0, "centre_eV": -2.89, "lower_mark_eV": -6.7, "upper_mark_eV": -0.8}, "Rh 4d": {"electrons_per_atom": 8.4, "centre_eV": -2.66, "lower_mark_eV": -4.6, "upper_mark_eV": -1.1}, "Sn 5s": {"electrons_per_atom": 1.3, "centre_eV": -8.49, "lower_mark_eV": -9.5, "upper_mark_eV": -4.9}, "Sn 5p": {"electrons_per_atom": 2.6, "centre_eV": -3.75, "lower_mark_eV": -5.9, "upper_mark_eV": -1.0}, "Ge 4s": {"electrons_per_atom": 1.3, "centre_eV": -10.13, "lower_mark_eV": -10.9, "upper_mark_eV": -6.2}, "Ge 4p": {"electrons_per_atom": 2.7, "centre_eV": -4.38, "lower_mark_eV": -5.9, "upper_mark_eV": -1.5}}, "states_at_the_fermi_level_per_eV_per_atom": 0.19, "mean_states_per_eV_per_atom_in_ranges_from_the_fermi_level": {"−1.5 to 0 eV": 0.75, "−0.3 to 0 eV": 0.22, "0 to 0.3 eV": 0.25, "0 to 1.5 eV": 0.54}, "shares_at_the_fermi_level_percent": {"Rh 4d": 50, "Y 4d": 13, "Sn 5p": 11, "Ge 4p": 6, "Ge 4s": 4, "Sn 5s": 3, "the rest": 13}, "states_at_the_fermi_level_per_eV_per_atom_of_its_element": {"Y 4d": 0.14, "Rh 4d": 0.18, "Sn 5s": 0.036, "Sn 5p": 0.12, "Ge 4s": 0.06, "Ge 4p": 0.11}}, "ground_state": {"method": "r²SCAN", "program": "our DFT code", "energy_above_hull_meV_per_atom": 0, "magnetic_order": "none"}, "notes_on_the_results": {"notes": ["Within 1.5 eV of the Fermi level the density of states, per eV and atom and averaged over about 0.1 eV, is highest (1.58) at −1.40 eV. Within 1.5 eV of the Fermi level it is lowest (0.18) at −0.05 eV."]}, "run_times": {"this_property": ["Our DFT code, r²SCAN single point with density of states (17 atoms, 250 k-points, 1,152-point k-mesh for the density of states): 1.8 min on 16 vCPUs (Intel Xeon)."]}}